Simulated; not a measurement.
{"series": "Paramagnetic pairs with Sr on a site of Hf in Hf₀.₅Zr₀.₅O₂ in hafnia's polar orthorhombic form, with Hf and Zr in alternate (001) planes, at the charge -1", "what_changes": "its partner (a small v is a vacancy)", "about": "These values are gathered from the members' own records, and the series may have further members that aren't given here. A pair of members is compared in the methods that have both. The methods disagree on it if two put it in opposite orders, each by more than any stated margin, and it's otherwise too close to tell if one is within that margin. Signs are counted likewise. A percentage is null where the mean size is within the margin. Agreement between methods doesn't show that they're right.", "quantities": [{"quantity": "the principal hyperfine coupling of ¹⁷⁷Hf, for the shell and along the axis where it's largest in HSE06, in MHz", "methods_and_checks": ["These are calculated by DFT in VASP, in HSE06, a dielectric-dependent PBE0, r²SCAN and PBEsol, all at HSE06's static structure, with no spin–orbit coupling. Even in the hybrids, a small isotropic part can be off by tens of per cent or more for that reason, as each record's tests on radicals show. Each cell has one k-point. For the same spin density a coupling goes as 1/S. Against measured couplings, HSE06's median error in size was 7% for nuclei other than transition-metal guests' own, which passed our check, and 39% for those, which missed it: d³ and d⁵ ions were too small, and the d⁷ and d⁸ ions of Co, Ni and Cu too large."], "members": [{"member": "C_O, S = 1/2", "note": "on site 2 of O's 4 kinds (2 Hf and 1 Zr at a mean 2.11 Å in the crystal); a small coupling of Zr is rough", "HSE06": 13.9, "DD-PBE0": 14.5, "r²SCAN": 10.6, "PBEsol": 16.7}, {"member": "Mg_Hf, S = 1/2", "note": "a small coupling of Zr is rough; never the lowest charge", "HSE06": 1.04, "DD-PBE0": 1.19, "r²SCAN": 1.71, "PBEsol": 2.17}, {"member": "Si_Hf, S = 1/2", "note": "a small coupling of Zr is rough; never the lowest charge", "HSE06": -14.5, "DD-PBE0": -13.9, "r²SCAN": -14.8, "PBEsol": -12.5}, {"member": "Sr_Hf, S = 1/2", "note": "a small coupling of Zr is rough; never the lowest charge", "HSE06": -26.2, "DD-PBE0": -24.8, "r²SCAN": -23.5, "PBEsol": -19.3}, {"member": "Ti_Hf, S = 1/2", "note": "a small coupling of Zr is rough; never the lowest charge", "HSE06": -26.9, "DD-PBE0": -25.5, "r²SCAN": -24.4, "PBEsol": -19.9}, {"member": "W_Hf, S = 1/2", "note": "a small coupling of Zr is rough; the PAW file's error in its metal's a is large", "HSE06": 2.51, "DD-PBE0": 2.53, "r²SCAN": 2.46, "PBEsol": 2.14}, {"member": "v_O, S = 1/2", "note": "on site 2 of O's 4 kinds (2 Hf and 1 Zr at a mean 2.11 Å in the crystal); a small coupling of Zr is rough", "HSE06": 87.2, "DD-PBE0": 87.8, "r²SCAN": 87.8, "PBEsol": 91.8}], "agreement": {"margin": 1.0, "all methods": {"on_each_member's_sign": {"agree": 7, "disagree": 0}, "on_each_pair's_order": {"agree": 19, "disagree": 0, "too_close_to_tell": 2}}, "DD-PBE0 against HSE06": {"on_each_member's_sign": {"agree": 7, "disagree": 0}, "on_each_pair's_order": {"agree": 20, "disagree": 0, "too_close_to_tell": 1}, "mean_difference": 0.681, "mean_absolute_difference_as_percent_of_the_mean_size": 2.8, "mean_absolute_difference_in_changes_between_members_as_percent_of_their_mean_size": 1.5}, "r²SCAN against HSE06": {"on_each_member's_sign": {"agree": 7, "disagree": 0}, "on_each_pair's_order": {"agree": 19, "disagree": 0, "too_close_to_tell": 2}, "mean_difference": 0.403, "mean_absolute_difference_as_percent_of_the_mean_size": 5.9, "mean_absolute_difference_in_changes_between_members_as_percent_of_their_mean_size": 5.5}, "PBEsol against HSE06": {"on_each_member's_sign": {"agree": 7, "disagree": 0}, "on_each_pair's_order": {"agree": 19, "disagree": 0, "too_close_to_tell": 2}, "mean_difference": 3.44, "mean_absolute_difference_as_percent_of_the_mean_size": 14.4, "mean_absolute_difference_in_changes_between_members_as_percent_of_their_mean_size": 8.2}}}, {"quantity": "the principal hyperfine coupling of ¹⁷O, for the shell and along the axis where it's largest in HSE06, in MHz", "methods_and_checks": ["These are calculated by DFT in VASP, in HSE06, a dielectric-dependent PBE0, r²SCAN and PBEsol, all at HSE06's static structure, with no spin–orbit coupling. Even in the hybrids, a small isotropic part can be off by tens of per cent or more for that reason, as each record's tests on radicals show. Each cell has one k-point. For the same spin density a coupling goes as 1/S. Against measured couplings, HSE06's median error in size was 7% for nuclei other than transition-metal guests' own, which passed our check, and 39% for those, which missed it: d³ and d⁵ ions were too small, and the d⁷ and d⁸ ions of Co, Ni and Cu too large."], "members": [{"member": "C_O, S = 1/2", "note": "on site 2 of O's 4 kinds (2 Hf and 1 Zr at a mean 2.11 Å in the crystal); a small coupling of Zr is rough", "HSE06": -37.5, "DD-PBE0": -36.7, "r²SCAN": -47.2, "PBEsol": -31.3}, {"member": "Mg_Hf, S = 1/2", "note": "a small coupling of Zr is rough; never the lowest charge", "HSE06": -205.0, "DD-PBE0": -198.0, "r²SCAN": -212.0, "PBEsol": -154.0}, {"member": "Si_Hf, S = 1/2", "note": "a small coupling of Zr is rough; never the lowest charge", "HSE06": -272.0, "DD-PBE0": -263.0, "r²SCAN": -289.0, "PBEsol": -212.0}, {"member": "Sr_Hf, S = 1/2", "note": "a small coupling of Zr is rough; never the lowest charge", "HSE06": -253.0, "DD-PBE0": -244.0, "r²SCAN": -271.0, "PBEsol": -199.0}, {"member": "Ti_Hf, S = 1/2", "note": "a small coupling of Zr is rough; never the lowest charge", "HSE06": -248.0, "DD-PBE0": -240.0, "r²SCAN": -266.0, "PBEsol": -193.0}, {"member": "W_Hf, S = 1/2", "note": "a small coupling of Zr is rough; the PAW file's error in its metal's a is large", "HSE06": -26.6, "DD-PBE0": -26.0, "r²SCAN": -30.2, "PBEsol": -21.6}, {"member": "v_O, S = 1/2", "note": "on site 2 of O's 4 kinds (2 Hf and 1 Zr at a mean 2.11 Å in the crystal); a small coupling of Zr is rough", "HSE06": -25.0, "DD-PBE0": -24.6, "r²SCAN": -28.7, "PBEsol": -20.9}], "agreement": {"margin": 1.0, "all methods": {"on_each_member's_sign": {"agree": 7, "disagree": 0}, "on_each_pair's_order": {"agree": 20, "disagree": 0, "too_close_to_tell": 1}}, "DD-PBE0 against HSE06": {"on_each_member's_sign": {"agree": 7, "disagree": 0}, "on_each_pair's_order": {"agree": 21, "disagree": 0}, "mean_difference": 4.97, "mean_absolute_difference_as_percent_of_the_mean_size": 3.3, "mean_absolute_difference_in_changes_between_members_as_percent_of_their_mean_size": 3.5}, "r²SCAN against HSE06": {"on_each_member's_sign": {"agree": 7, "disagree": 0}, "on_each_pair's_order": {"agree": 21, "disagree": 0}, "mean_difference": -11.0, "mean_absolute_difference_as_percent_of_the_mean_size": 7.2, "mean_absolute_difference_in_changes_between_members_as_percent_of_their_mean_size": 5.8}, "PBEsol against HSE06": {"on_each_member's_sign": {"agree": 7, "disagree": 0}, "on_each_pair's_order": {"agree": 20, "disagree": 0, "too_close_to_tell": 1}, "mean_difference": 33.6, "mean_absolute_difference_as_percent_of_the_mean_size": 22.1, "mean_absolute_difference_in_changes_between_members_as_percent_of_their_mean_size": 22.5}}}, {"quantity": "the principal hyperfine coupling of ⁹¹Zr, for the shell and along the axis where it's largest in HSE06, in MHz", "methods_and_checks": ["These are calculated by DFT in VASP, in HSE06, a dielectric-dependent PBE0, r²SCAN and PBEsol, all at HSE06's static structure, with no spin–orbit coupling. Even in the hybrids, a small isotropic part can be off by tens of per cent or more for that reason, as each record's tests on radicals show. Each cell has one k-point. For the same spin density a coupling goes as 1/S. Against measured couplings, HSE06's median error in size was 7% for nuclei other than transition-metal guests' own, which passed our check, and 39% for those, which missed it: d³ and d⁵ ions were too small, and the d⁷ and d⁸ ions of Co, Ni and Cu too large."], "members": [{"member": "C_O, S = 1/2", "note": "on site 2 of O's 4 kinds (2 Hf and 1 Zr at a mean 2.11 Å in the crystal); a small coupling of Zr is rough", "HSE06": -8.05, "DD-PBE0": -8.62, "r²SCAN": -7.65, "PBEsol": -7.83}, {"member": "Mg_Hf, S = 1/2", "note": "a small coupling of Zr is rough; never the lowest charge", "HSE06": 5.72, "DD-PBE0": 5.64, "r²SCAN": 5.78, "PBEsol": 5.32}, {"member": "Si_Hf, S = 1/2", "note": "a small coupling of Zr is rough; never the lowest charge", "HSE06": 11.6, "DD-PBE0": 10.6, "r²SCAN": 9.97, "PBEsol": 8.17}, {"member": "Sr_Hf, S = 1/2", "note": "a small coupling of Zr is rough; never the lowest charge", "HSE06": -30.8, "DD-PBE0": -31.4, "r²SCAN": -29.1, "PBEsol": -26.9}, {"member": "Ti_Hf, S = 1/2", "note": "a small coupling of Zr is rough; never the lowest charge", "HSE06": -29.4, "DD-PBE0": -29.7, "r²SCAN": -28.2, "PBEsol": -26.5}, {"member": "W_Hf, S = 1/2", "note": "a small coupling of Zr is rough; the PAW file's error in its metal's a is large", "HSE06": -8.39, "DD-PBE0": -8.61, "r²SCAN": -7.84, "PBEsol": -10.1}, {"member": "v_O, S = 1/2", "note": "on site 2 of O's 4 kinds (2 Hf and 1 Zr at a mean 2.11 Å in the crystal); a small coupling of Zr is rough", "HSE06": -136.0, "DD-PBE0": -131.0, "PBEsol": -132.0}]}]}